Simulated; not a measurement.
{"property": "local vibrational modes of a defect", "host": "β-Ga₂O₃", "formula": "Ga2O3", "defect": "C on a site of O paired with a vacancy of O", "symbol": "C_O–v_O", "charge": "+2", "space_group_of_the_host": "C2/m", "series": ["Local modes of C on a site of O paired with another defect, in β-Ga₂O₃", "Local modes of C_O–v_O in β-Ga₂O₃, by charge", "Local modes of C_O–v_O(+2) across hosts"], "method": "Every value is calculated by DFT, and not measured, in the plane-wave PAW program VASP 6.6.1, and is in the meta-GGA r²SCAN unless it's under another method's name. The cell has 80 sites, on the lattice of r²SCAN in our DFT code, with one mean-value k-point, a cutoff of 500 eV and the PAW files C_GW_new, Ga_d_GW and O_GW_new. Its charge has a uniform background, and its forces no correction for that. Each run began with a rough one in PBEsol, from neutral atoms, whose mismatch in charge can set off a BRMIX warning there. The form and spin that it starts from were the lowest at this charge in HSE06, in a search of many sites, shapes and spins in our DFT code, on an earlier build, in which this charge is stable for some Fermi levels. That leaves out states whose carrier spreads into the host's bands. Such a search misses a lower form in about 4% of cases. r²SCAN relaxed that start, and moved the light atom (C#1) by ±0.02 Å along three axes. The other force constants began as the perfect supercell's in r²SCAN, with guessed springs for new bonds. Those that a local mode needs were then calculated, by further moves along it, until at least 95% of it lay along calculated moves. That analysis is by our own code. To compare methods, the screened hybrid HSE06 and the GGAs PBEsol and RPBE were each set to relax the defect in that cell, and to move it there along the highest of those modes, up to three (only the highest of a degenerate set), allowing for a small change in their shape. All keep that one lattice. Each method's own would change its values. There is no dispersion term, spin–orbit coupling, temperature or zero-point expansion of the lattice.", "lab_check": "For modes of heavier atoms, r²SCAN passed a check against 45 measured lines in semiconductors, with none in an oxide. It found no mode for one. Its harmonic values of the rest were 2.0% off on average and 9% at worst, and its changes between defects in one host were 8% off, with the right sign in 269 of the 270 that were over 3%. HSE06 was about 2% off, and PBEsol and RPBE 3 to 4% too low. Over both H and heavier atoms, 45 isotope shifts were 4.6% off. Most of the measured lines were read in abstracts, reviews and tables, and no mode in a gap of the host's bands was among them.", "known_error": "In 95 defects in oxides, nitrides and other crystals with wide gaps, a cell of about twice this size changed local modes by 0.5% on average and 2.6% at most, but for one that relaxed otherwise. A 2×2×2 k-mesh changed those of about 120 defects by 0.2% on average and 3% at most. Harder PAW files at 950 eV changed 115 defects' modes by 0.5% on average and 7% at most. Moving every atom changed three defects' by at most 0.2%. A mode near a band's edge can count as local in one cell and not in another, and one can be missed if it's weakly localised, above all in a gap, or if it lies mostly on a displaced neighbour. Under 1,000 cm⁻¹ HSE06's values, which come from its forces, are now and then rough. ", "definitions": "A local mode here lies outside the perfect crystal's phonon bands (over 1% above their top, or in a gap and 2.5% clear of them), and has at least 30% of its kinetic energy on the light atoms and their neighbours. The defect's other atoms may have modes of their own, which are given apart, and only where they were calculated and lie over 2% above the bands. The point group is that of the atoms within about 3 Å of the defect, to 0.05 Å. Modes that it makes degenerate are given as one, at their mean, since the cell's shape and its k-points can split them, and can lower the point group too. Wavenumbers are harmonic unless they're called anharmonic, and are for each element's commonest isotope. Whether a mode shows in infrared absorption or Raman scattering isn't calculated. A light atom's force constants and own wavenumbers are with every other atom held, along its three principal axes, and aren't lines of a spectrum. Its quartiles are those of the wavenumbers among which its kinetic energy along that axis is shared once all atoms move. Inside the host's bands these are rough, since they rest mostly on the perfect crystal's force constants, and are no sharp lines. A small v is a vacancy.", "notes": ["In the search r²SCAN preferred a somewhat different structure, so in r²SCAN this one may be metastable."], "structure_in_r²SCAN": {"shape": "One C lies 0.69 Å from a 3-fold site of O, with 1 O at 1.57 Å and 3 Ga at 1.95 to 2.00 Å. A 4-fold site of O is empty, 2.46 Å from the C. Of the host's other atoms, these have drawn together: Ga–Ga from 3.62 to 2.90 Å and Ga–O from 3.30 to 1.98 Å.", "point_group": "C1", "atoms_Å": {"C#1": "0.000 0.000 0.000", "O#2": "0.396 0.092 -1.521", "Ga#3": "0.974 -1.448 0.863", "Ga#4": "-1.917 0.159 0.429", "Ga#5": "0.939 1.540 0.864", "Ga#6": "0.431 -1.398 -2.761"}, "largest_force_left_eV/Å": 0.006}, "electrons_in_r²SCAN": {"net_spin_μB": 0, "least_gap_within_one_spin_at_the_k_point_eV": 2.96, "energies_of_other_net_spins_above_it_unrelaxed_eV": {"2 μB": 3.11}}, "top_of_the_host's_phonon_bands_in_r²SCAN": "809 cm⁻¹, from the force constants of a perfect cell of 170 sites. Those lack the long-range field of the longest longitudinal optical waves, which may lie higher, or in a gap. Without that field a gap among the optical bands can also close, and a mode in it then isn't listed.", "local_modes": [{"r²SCAN_wavenumber_cm⁻¹": 825, "degeneracy": 1, "lies": "2% above the host's phonon bands, but so near them that the longest longitudinal optical waves, which the cell lacks, may reach it", "shares_of_its_kinetic_energy": {"C#1": 0.86, "Ga#3": 0.03, "O#2": 0.03}, "moves_for_a_longest_of_1": {"C#1": "-0.83 0.54 -0.17", "O#2": "0.11 -0.09 0.02", "Ga#3": "0.04 -0.06 0.04", "Ga#4": "0.06 -0.01 0.00"}, "changes_of_bonds_with_those_moves": {"C#1–Ga#3": 0.96, "C#1–Ga#4": -0.87}, "isotopes_in_r²SCAN": [{"change": "¹³C in place of ¹²C at C#1", "no_value": "It then mixes with other modes, or no longer counts as local."}], "by_method_cm⁻¹": {"r²SCAN": 825, "HSE06": 825, "PBEsol": 802, "RPBE": 819}, "methods'_range_as_%_of_their_mean": 2.9}], "light_atoms_in_r²SCAN": [{"atom": "C#1", "neighbours_Å": {"O#2": 1.575, "Ga#3": 1.947, "Ga#4": 1.971, "Ga#5": 2.0}, "principal_axes": [{"axis": "-0.84 0.52 -0.17", "force_constant_eV/Å²": 27.5, "own_wavenumber_cm⁻¹": 790, "quartiles_cm⁻¹": [830, 830, 830]}, {"axis": "0.53 0.69 -0.50", "force_constant_eV/Å²": 20.1, "own_wavenumber_cm⁻¹": 674, "quartiles_cm⁻¹": [650, 720, 740]}, {"axis": "0.15 0.50 0.85", "force_constant_eV/Å²": 15.0, "own_wavenumber_cm⁻¹": 584, "quartiles_cm⁻¹": [580, 620, 650]}]}], "bonds_by_method_Å": {"C#1–O#2": {"r²SCAN": 1.575, "HSE06": 1.545, "PBEsol": 1.539, "RPBE": 1.553}}, "host_crystal": {"primitive_cell_Å": ["0.0000 3.0398 0.0000", "-1.3888 0.0000 5.6410", "6.1283 -1.5199 0.0022"], "supercell_matrices": {"80 sites": [[-1, 1, -1], [2, 0, -1], [-3, -1, -1]]}}, "run_times": ["r²SCAN relaxation, force constants and local modes, in VASP, in the small cell (79 atoms): 1,805 s on 16 vCPUs (AMD EPYC).", "HSE06 relaxation and displacements, in VASP, in the small cell (79 atoms): 4,238 s on 32 vCPUs (AMD EPYC).", "PBEsol relaxation and displacements, in VASP, in the small cell (79 atoms): 751 s on 16 vCPUs (AMD EPYC).", "RPBE relaxation and displacements, in VASP, in the small cell (79 atoms): 753 s on 16 vCPUs (AMD EPYC).", "r²SCAN single point at another spin, in VASP, in the small cell (79 atoms): 287 s on 16 vCPUs (AMD EPYC)."]}